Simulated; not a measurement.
{"formula": "ScNb3S6", "space_group": "P6_322", "property": "effective masses", "method": {"name": "r²SCAN without spin–orbit coupling or phonons, as the bare bands' conductivity masses, averaged over each edge's carriers at 300 K", "program": "The DFT code and BoltzTraP2 26.3.1"}, "notes": ["A carrier's mass is the harmonic mean over directions.", "The distance to the next band is the least at one k-point, among the states within 0.1 eV of the edge."], "caution": "Some of these results are doubtful; see the notes after them.", "structure": {"cell": {"a": 5.809, "c": 12.968}, "sites": [["Sc", "2c", "1/3", "2/3", 0.25], ["Nb", "2a", 0, 0, 0], ["Nb", "4f", "1/3", "2/3", 0.5012], ["S", "12i", -0.0003, 0.3317, 0.1212]], "relaxed_in": "r²SCAN", "starting_structure": "a guess, made by putting other elements into another crystal's structure, and relaxing or resizing it with learned potentials"}, "values": {"electron_mass_mₑ": 0.95, "electron_masses_by_direction_mₑ": {"in the ab plane": 1.2, "along c": 0.67}, "electron_density_of_states_mass_mₑ": 1.8, "effective_density_of_conduction_states_at_300_K_per_cm3": 6.3e+19, "conduction_bottom_at": "M", "distance_to_the_next_conduction_band_eV": 0.11, "hole_mass_mₑ": 0.34, "hole_masses_by_direction_mₑ": {"in the ab plane": 0.33, "along c": 0.34}, "hole_density_of_states_mass_mₑ": 0.32, "effective_density_of_valence_states_at_300_K_per_cm3": 4.5e+18, "valence_top_at": "Γ", "distance_to_the_next_valence_band_eV": 0.34}, "ground_state": {"method": "r²SCAN", "program": "dft", "energy_above_hull_meV_per_atom": 0, "magnetic_order": "none"}, "notes_on_the_results": {"notes": ["The gap of these bands, 0.37 eV, is well under HSE06's with spin–orbit coupling, 0.72, so their edges may be other states than the real ones, or have other shapes.", "The remaining notes are on the crystal's structure and ground state.", "In r²SCAN, a gap as narrow as this crystal's is often half the real one, or less."], "on_the_method": {"known_error": "These bands' gap is far from HSE06's, which our tests don't cover, and a light band's mass can then be off by a factor of two or more."}}, "run_times": {"this_property": ["r²SCAN single point with band energies, 5 runs (20 atoms, 81 k-points): from 10 s (bands at 24 k-points) to 58 s (bands at 320 k-points) on 16 vCPUs (AMD EPYC), summing to 2.7 min.", "BoltzTraP2, band interpolation and Boltzmann transport (20 atoms, 8 bands, 221 irreducible k-points): 5 s on 4 vCPUs (AMD EPYC).", "Together these used 44 vCPU-minutes."]}}